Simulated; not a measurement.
{"material": "Fm-3m MgO(100) on R-3m B₆As(10-11)", "family": "junctions of semiconductors and insulators", "design": {"substrate": "B6As", "film": "MgO", "fit": 1}, "method": "One abrupt interface between two stoichiometric slabs in vacuum, at 0 K, with the film strained to the substrate. Indices are on the axes of each space group's standard setting. Each crystal was relaxed beforehand in r²SCAN+rVV10 in VASP. The learned potential PET-MAD ranked its faces and endings, and with D3 chose the arrangement, and but for magnetic metals and some other magnets set the film's thinning and inner displacements and each slab's far face, which DFT holds as they are. r²SCAN+rVV10 in our DFT code (PAW, 480 eV, dipole correction) relaxed up to 6 Å on each side of the interface, and the same atoms of each slab alone, for up to three pairs of endings. The values are those of the pair with the highest work of separation less the cost of its two cuts, which is the potential's less what the bare slabs gain in DFT. Band edges are those of the unstrained bulk crystals in HSE06, plus any spin–orbit shift from r²SCAN in VASP, lined up by the atoms' potentials in each slab's middle, and followed to the interface along any field there.", "check_against_measurements": {"summary": "The valence offsets were compared with published measurements on 103 pairs, whatever face was measured, and the conduction offsets on 40, many of them derived from measured gaps. They were 0.91 and 0.93 eV off (root mean square). Half of the valence offsets were within 0.38 eV, but 19 missed by over 1 eV, and the worst by 3.9 eV. Sorted afterwards, those with a face that is said to be made neutral by a partly filled plane, or with a warning of a field, did no better than predicting no change, and those with a gap of over 6 eV were about 1.2 eV off. The work and the dipole are unchecked. About a fifth of the library was added after this comparison: most of its magnets, ordered alloys and semimetals, every crystal of over 24 atoms, and those with Pr, Nd or a noble gas.", "properties": {"valence offset": {"bar": "missed, with a mean error in a change of 0.92 eV, against a bar of 0.35 and 1.76 for predicting no change", "least_change_taken_as_resolved": "0.95 eV"}, "conduction offset": {"bar": "missed, with a mean error in a change of 0.70 eV, against a bar of 0.35 and 1.42 for predicting no change", "least_change_taken_as_resolved": "0.95 eV"}}}, "known_limit": "Our DFT code often warns that a k-mesh, which is shifted off Γ, lacks the crystal's symmetry. For 107 bulk crystals with that warning, the HSE06 gaps were within 0.1 eV of VASP's. Its effect on the slabs is untested.", "warnings": ["Nothing tests how far the two crystals would react in time, or whether this interface could be grown. Other faces, endings or oxygen contents can give very different values."], "caution": "Some of these results are doubtful; see the notes after them.", "substrate": {"formula": "B6As", "space_group": "R-3m", "lattice_lengths_A": [6.13, 6.13, 11.879], "face": "(10-11)", "cells_in_the_ending": 1, "outer_planes_before_relaxing": "As, B₂ at 0.5 Å, B₂ at 1.1 Å, B₄ at 1.9 Å", "on_the_relaxed_bare_face": "each element's outermost atom lies at a depth of 0.0 Å for As and 0.8 Å for B", "hse06_gap_eV": 3.39, "r2scan_rvv10_gap_without_spin_orbit_coupling_eV": 2.84, "spin_orbit_coupling_included": true, "bare_ionisation_energy_eV": 7.12, "bare_electron_affinity_eV": 3.73}, "film": {"formula": "MgO", "space_group": "Fm-3m", "lattice_lengths_A": [4.185, 4.185, 4.185], "face": "(100)", "cells_in_the_ending": 1, "outer_planes_before_relaxing": "MgO, MgO at 2.1 Å", "on_the_relaxed_bare_face": "each element's outermost atom lies at a depth of 0.0 Å for O and 0.0 Å for Mg", "note": "The lattice lengths are the unstrained crystal's, and the bare levels the strained film's.", "hse06_gap_eV": 6.69, "r2scan_rvv10_gap_without_spin_orbit_coupling_eV": 5.78, "spin_orbit_coupling_included": false, "bare_ionisation_energy_eV": 6.32, "bare_electron_affinity_eV": -0.37}, "fit": "6 cells of MgO(100) on 2 of B₆As(10-11), with [011] along [1-210], in 53.2 Å² and 220 atoms; the film is strained by +3.6% and −2.3% in the plane and −0.2% along its normal", "values": {"valence_offset_eV": 0.57, "conduction_offset_eV": 3.88, "work_of_separation_J_per_m2": 0.43, "shortest_distance_across_A": 2.74, "interface_dipole_eV": -0.22, "alignment": "staggered (type II), with the lower conduction edge in B₆As and the higher valence edge in MgO"}, "standard_errors": {}, "definitions": {"valence_offset_eV": "The film's valence edge less the substrate's.", "conduction_offset_eV": "The film's conduction edge less the substrate's.", "work_of_separation_J_per_m2": "The energy to part the interface into two relaxed slabs, with the film still strained.", "shortest_distance_across_A": "The shortest distance between an atom of the substrate and one of the film.", "interface_dipole_eV": "How far joining raises the film's levels against the substrate's, from where a common vacuum level puts them."}, "search": ["the learned potential PET-MAD, with D3's dispersion, relaxed 32 placings, and has a work of separation of 0.74 J/m² for this one", "B₆As ends, before relaxing and in one cell of its face, in As, B₂ at 0.5 Å, B₂ at 1.1 Å, B₄ at 1.9 Å", "MgO ends, before relaxing and in one cell of its face, in MgO, MgO at 2.1 Å"], "other_endings": [], "bonding": "shortest distance across 2.74 Å (Mg–As, the film's atom first); contacts within 1.17 times their covalent radii and 0.7 Å of both atoms' shortest: Mg–As 3.8 per nm² at 2.74–2.76 Å", "structure": {"cell_A": [[-3.538, 5.006, 0.0], [-7.084, -5.006, 0.0], [0.0, 0.0, 51.84]], "symbols": "As B B B B B B B B B B B B As As B B B B B B B B B B B B As As B B B B B B B B B B B B As As B B B B B B B B B B B B As As B B B B B B B B B B B B As As B B B B B B B B B B B B As As B B B B B B B B B B B B As As B B B B B B B B B B B B As Mg O Mg O Mg O Mg O Mg O Mg O Mg O Mg O Mg O Mg O Mg O Mg O Mg O Mg O Mg O Mg O Mg O Mg O Mg O Mg O Mg O Mg O Mg O Mg O Mg O Mg O Mg O Mg O Mg O Mg O Mg O Mg O Mg O Mg O Mg O Mg O Mg O Mg O Mg O Mg O Mg O Mg O Mg O Mg O Mg O Mg O Mg O Mg O Mg O Mg O Mg O Mg O Mg O Mg O", "substrate_atoms": 112, "positions_from_the_learned_potential_A": [[-6.36, -0.75, 6.81], [-1.94, 2.38, 7.67], [-3.3, 1.42, 7.76], [-3.49, 3.08, 8.09], [-1.79, 0.68, 8.09], [-7.91, -3.06, 8.96], [-9.07, -1.42, 8.96], [-4.42, 1.8, 9.04], [-3.31, 0.24, 9.04], [-1.82, 0.76, 9.86], [-3.43, 3.04, 9.86], [-1.88, 2.43, 10.32], [-3.32, 1.41, 10.54], [-6.19, -0.62, 10.94], [-7.97, -1.88, 11.9], [-3.74, 1.11, 12.26], [-5.2, 0.08, 12.51], [-7.01, -3.26, 12.97], [-8.95, -0.51, 12.97], [-2.64, 0.73, 13.76], [-3.74, 2.28, 13.76], [-0.89, 0.53, 13.91], [-3.33, 3.99, 13.91], [-8.91, -0.49, 14.7], [-6.97, -3.23, 14.7], [-3.64, 1.18, 15.16], [-5.11, 0.15, 15.41], [-7.96, -1.87, 15.77], [-2.66, 1.88, 16.75], [-5.51, -0.14, 17.11], [-6.97, -1.17, 17.36], [-1.7, 0.49, 17.82], [-3.64, 3.24, 17.82], [-9.72, -0.53, 18.61], [-7.28, -3.98, 18.61], [-7.97, -0.72, 18.76], [-6.88, -2.27, 18.76], [-3.6, 3.27, 19.55], [-1.66, 0.52, 19.55], [-5.41, -0.07, 20.01], [-6.88, -1.11, 20.26], [-2.63, 1.89, 20.64], [-4.4, 0.64, 21.57], [-7.37, -1.45, 21.91], [-8.8, -2.47, 22.31], [-8.83, -0.77, 22.68], [-7.21, -3.06, 22.68], [-6.18, -1.76, 23.22], [-7.26, -0.23, 23.22], [-2.64, 3.1, 23.8], [-1.49, 1.48, 23.8], [-6.9, -2.89, 24.42], [-8.57, -0.53, 24.42], [-6.9, -1.12, 24.7], [-8.37, -2.16, 24.92], [-5.21, 0.08, 25.53], [-4.59, 4.26, 6.81], [-7.25, 2.38, 7.67], [-8.61, 1.42, 7.76], [-5.27, -1.92, 8.09], [-7.11, 0.68, 8.09], [-6.13, 1.94, 8.96], [-3.76, -1.42, 8.96], [-6.19, -3.21, 9.04], [-8.63, 0.24, 9.04], [-7.13, 0.76, 9.86], [-5.21, -1.96, 9.86], [-3.65, -2.58, 10.32], [-5.09, -3.6, 10.54], [-0.88, -0.62, 10.94], [-6.19, 3.13, 11.9], [-9.05, 1.11, 12.26], [-10.51, 0.08, 12.51], [-5.24, 1.75, 12.97], [-3.64, -0.51, 12.97], [-7.95, 0.73, 13.76], [-5.51, -2.73, 13.76], [-6.2, 0.53, 13.91], [-5.11, -1.02, 13.91], [-3.6, -0.49, 14.7], [-5.2, 1.77, 14.7], [-8.95, 1.18, 15.16], [-10.42, 0.15, 15.41], [-6.19, 3.14, 15.77], [-7.97, 1.88, 16.75], [-3.74, 4.87, 17.11], [-5.2, 3.83, 17.36], [-7.01, 0.49, 17.82], [-5.41, -1.77, 17.82], [-4.41, -0.53, 18.61], [-5.51, 1.02, 18.61], [-2.66, -0.72, 18.76], [-5.11, 2.74, 18.76], [-5.38, -1.74, 19.55], [-6.97, 0.52, 19.55], [-3.64, 4.93, 20.01], [-5.11, 3.9, 20.26], [-7.94, 1.89, 20.58], [-9.74, 0.62, 21.59], [-5.45, 3.65, 22.03], [-6.87, 2.65, 22.07], [-3.44, -0.72, 22.66], [-5.37, 2.0, 22.66], [-4.47, 3.16, 23.73], [-2.05, -0.27, 23.73], [-4.49, -1.98, 23.29], [-6.9, 1.43, 23.29], [-5.59, 1.78, 24.43], [-3.72, -0.86, 24.43], [-5.8, 3.41, 24.88], [-3.74, -2.64, 24.75], [-5.43, -3.83, 25.54], [-5.02, 0.22, 45.01], [-4.72, 2.31, 45.03], [-4.72, 2.31, 42.93], [-5.02, 0.22, 42.91], [-0.89, -0.61, 40.85], [-4.72, 2.31, 40.83], [-4.72, 2.31, 38.76], [-2.65, 1.89, 38.76], [-5.01, 0.22, 36.67], [-4.72, 2.31, 36.67], [-4.72, 2.31, 34.58], [-3.25, -2.28, 34.58], [-5.01, 0.22, 32.47], [-4.72, 2.31, 32.53], [-4.72, 2.3, 30.38], [-5.01, 0.23, 30.44], [-5.02, 0.22, 28.23], [-4.72, 2.33, 28.33], [-2.66, 1.89, 45.01], [-9.44, -1.03, 45.03], [-9.44, -1.03, 42.93], [-2.66, 1.89, 42.91], [-5.61, -3.95, 40.85], [-9.44, -1.03, 40.83], [-9.44, -1.03, 38.76], [-7.38, -1.44, 38.76], [-2.65, 1.89, 36.67], [-9.44, -1.03, 36.67], [-9.44, -1.03, 34.58], [-0.88, -0.61, 34.58], [-2.65, 1.89, 32.48], [-9.44, -1.03, 32.53], [-9.44, -1.03, 30.38], [-2.66, 1.89, 30.44], [-2.66, 1.88, 28.31], [-9.44, -1.05, 28.33], [-7.38, -1.45, 45.01], [-7.08, 0.64, 45.03], [-7.08, 0.64, 42.93], [-7.38, -1.45, 42.91], [-3.25, -2.28, 40.85], [-7.08, 0.64, 40.83], [-7.08, 0.64, 38.76], [-5.01, 0.22, 38.76], [-7.38, -1.44, 36.67], [-7.08, 0.64, 36.67], [-7.08, 0.64, 34.58], [-5.61, -3.95, 34.58], [-7.38, -1.45, 32.48], [-7.08, 0.64, 32.53], [-7.08, 0.64, 30.39], [-7.38, -1.45, 30.45], [-7.37, -1.44, 28.32], [-7.08, 0.64, 28.37], [-3.25, -2.28, 45.01], [-2.95, -0.2, 45.03], [-2.95, -0.2, 42.93], [-3.25, -2.28, 42.91], [-2.66, 1.89, 40.85], [-2.95, -0.19, 40.83], [-2.95, -0.19, 38.76], [-0.88, -0.61, 38.76], [-3.25, -2.28, 36.67], [-2.95, -0.19, 36.67], [-2.95, -0.19, 34.58], [-5.01, 0.22, 34.58], [-3.25, -2.28, 32.48], [-2.95, -0.19, 32.53], [-2.95, -0.2, 30.38], [-3.24, -2.28, 30.44], [-3.25, -2.29, 28.31], [-2.93, -0.2, 28.33], [-0.89, -0.61, 45.01], [-7.67, -3.53, 45.03], [-7.67, -3.53, 42.93], [-0.89, -0.61, 42.91], [-7.38, -1.45, 40.85], [-7.67, -3.53, 40.83], [-7.67, -3.53, 38.76], [-5.61, -3.95, 38.76], [-0.88, -0.61, 36.67], [-7.67, -3.53, 36.67], [-7.67, -3.53, 34.58], [-2.65, 1.89, 34.58], [-0.89, -0.61, 32.48], [-7.67, -3.53, 32.53], [-7.67, -3.53, 30.38], [-0.88, -0.61, 30.44], [-0.88, -0.61, 28.3], [-7.7, -3.53, 28.33], [-5.61, -3.95, 45.01], [-5.31, -1.86, 45.03], [-5.31, -1.86, 42.93], [-5.61, -3.95, 42.91], [-5.02, 0.22, 40.85], [-5.31, -1.86, 40.83], [-5.31, -1.86, 38.76], [-3.25, -2.28, 38.76], [-5.61, -3.95, 36.67], [-5.31, -1.86, 36.67], [-5.31, -1.86, 34.58], [-7.38, -1.44, 34.58], [-5.61, -3.95, 32.47], [-5.31, -1.86, 32.53], [-5.31, -1.86, 30.39], [-5.61, -3.95, 30.44], [-5.61, -3.95, 28.23], [-5.31, -1.86, 28.37]], "relaxed_positions_A": [[-6.36, -0.75, 6.81], [-1.94, 2.38, 7.67], [-3.3, 1.42, 7.76], [-3.49, 3.08, 8.09], [-1.79, 0.68, 8.09], [-7.91, -3.06, 8.96], [-9.07, -1.42, 8.96], [-4.42, 1.8, 9.04], [-3.31, 0.24, 9.04], [-1.82, 0.76, 9.86], [-3.43, 3.04, 9.86], [-1.88, 2.43, 10.32], [-3.32, 1.41, 10.54], [-6.19, -0.62, 10.94], [-7.97, -1.88, 11.9], [-3.74, 1.11, 12.26], [-5.2, 0.08, 12.51], [-7.01, -3.26, 12.97], [-8.95, -0.51, 12.97], [-2.64, 0.73, 13.76], [-3.74, 2.28, 13.76], [-0.89, 0.53, 13.91], [-3.33, 3.99, 13.91], [-8.91, -0.49, 14.7], [-6.97, -3.23, 14.7], [-3.64, 1.18, 15.16], [-5.11, 0.15, 15.41], [-7.96, -1.87, 15.77], [-2.66, 1.88, 16.75], [-5.51, -0.14, 17.11], [-6.97, -1.17, 17.36], [-1.7, 0.49, 17.82], [-3.64, 3.24, 17.82], [-9.72, -0.53, 18.61], [-7.28, -3.98, 18.61], [-7.97, -0.72, 18.76], [-6.88, -2.27, 18.76], [-3.6, 3.27, 19.55], [-1.66, 0.52, 19.55], [-5.41, -0.07, 20.01], [-6.88, -1.11, 20.26], [-2.65, 1.88, 20.64], [-4.41, 0.64, 21.58], [-7.37, -1.46, 21.91], [-8.81, -2.47, 22.3], [-8.83, -0.77, 22.68], [-7.21, -3.06, 22.68], [-6.19, -1.76, 23.22], [-7.26, -0.24, 23.22], [-2.65, 3.11, 23.79], [-1.49, 1.47, 23.79], [-6.88, -2.9, 24.43], [-8.57, -0.51, 24.44], [-6.88, -1.11, 24.72], [-8.34, -2.14, 24.87], [-5.23, 0.06, 25.58], [-4.59, 4.26, 6.81], [-7.25, 2.38, 7.67], [-8.61, 1.42, 7.76], [-5.27, -1.92, 8.09], [-7.11, 0.68, 8.09], [-6.13, 1.94, 8.96], [-3.76, -1.42, 8.96], [-6.19, -3.21, 9.04], [-8.63, 0.24, 9.04], [-7.13, 0.76, 9.86], [-5.21, -1.96, 9.86], [-3.65, -2.58, 10.32], [-5.09, -3.6, 10.54], [-0.88, -0.62, 10.94], [-6.19, 3.13, 11.9], [-9.05, 1.11, 12.26], [-10.51, 0.08, 12.51], [-5.24, 1.75, 12.97], [-3.64, -0.51, 12.97], [-7.95, 0.73, 13.76], [-5.51, -2.73, 13.76], [-6.2, 0.53, 13.91], [-5.11, -1.02, 13.91], [-3.6, -0.49, 14.7], [-5.2, 1.77, 14.7], [-8.95, 1.18, 15.16], [-10.42, 0.15, 15.41], [-6.19, 3.14, 15.77], [-7.97, 1.88, 16.75], [-3.74, 4.87, 17.11], [-5.2, 3.83, 17.36], [-7.01, 0.49, 17.82], [-5.41, -1.77, 17.82], [-4.41, -0.53, 18.61], [-5.51, 1.02, 18.61], [-2.66, -0.72, 18.76], [-5.11, 2.74, 18.76], [-5.38, -1.74, 19.55], [-6.97, 0.52, 19.55], [-3.64, 4.93, 20.01], [-5.11, 3.9, 20.26], [-7.95, 1.89, 20.58], [-9.76, 0.61, 21.59], [-5.46, 3.65, 22.02], [-6.88, 2.65, 22.07], [-3.45, -0.73, 22.67], [-5.38, 1.99, 22.67], [-4.47, 3.16, 23.71], [-2.05, -0.26, 23.71], [-4.5, -1.98, 23.3], [-6.91, 1.43, 23.3], [-5.6, 1.76, 24.44], [-3.75, -0.86, 24.44], [-5.84, 3.38, 24.84], [-3.76, -2.66, 24.76], [-5.42, -3.83, 25.59], [-5.02, 0.22, 45.04], [-4.72, 2.3, 45.06], [-4.72, 2.3, 42.97], [-5.02, 0.22, 42.95], [-0.89, -0.62, 40.88], [-4.72, 2.3, 40.86], [-4.72, 2.31, 38.79], [-2.66, 1.89, 38.79], [-5.02, 0.22, 36.7], [-4.72, 2.31, 36.7], [-4.72, 2.31, 34.61], [-3.25, -2.28, 34.61], [-5.02, 0.22, 32.52], [-4.72, 2.31, 32.52], [-4.72, 2.3, 30.43], [-5.01, 0.22, 30.43], [-5.02, 0.22, 28.32], [-4.72, 2.33, 28.31], [-2.66, 1.88, 45.04], [-9.45, -1.03, 45.06], [-9.45, -1.03, 42.97], [-2.66, 1.89, 42.95], [-5.61, -3.95, 40.88], [-9.45, -1.03, 40.86], [-9.44, -1.03, 38.79], [-7.38, -1.45, 38.79], [-2.66, 1.89, 36.7], [-9.44, -1.03, 36.7], [-9.44, -1.03, 34.61], [-0.89, -0.61, 34.61], [-2.66, 1.89, 32.52], [-9.44, -1.03, 32.52], [-9.44, -1.03, 30.43], [-2.66, 1.89, 30.44], [-2.66, 1.89, 28.36], [-9.44, -1.05, 28.31], [-7.38, -1.45, 45.04], [-7.09, 0.63, 45.06], [-7.09, 0.64, 42.97], [-7.38, -1.45, 42.95], [-3.25, -2.28, 40.88], [-7.08, 0.64, 40.86], [-7.08, 0.64, 38.79], [-5.02, 0.22, 38.79], [-7.38, -1.45, 36.7], [-7.08, 0.64, 36.7], [-7.08, 0.64, 34.61], [-5.61, -3.95, 34.61], [-7.38, -1.45, 32.52], [-7.08, 0.64, 32.52], [-7.08, 0.64, 30.43], [-7.38, -1.45, 30.44], [-7.37, -1.44, 28.37], [-7.08, 0.64, 28.35], [-3.25, -2.29, 45.04], [-2.96, -0.2, 45.06], [-2.96, -0.2, 42.97], [-3.25, -2.29, 42.95], [-2.66, 1.89, 40.88], [-2.95, -0.2, 40.86], [-2.95, -0.2, 38.79], [-0.89, -0.61, 38.79], [-3.25, -2.28, 36.7], [-2.95, -0.2, 36.7], [-2.95, -0.2, 34.61], [-5.02, 0.22, 34.61], [-3.25, -2.28, 32.52], [-2.95, -0.2, 32.52], [-2.95, -0.2, 30.43], [-3.25, -2.28, 30.44], [-3.26, -2.29, 28.37], [-2.93, -0.2, 28.31], [-0.89, -0.62, 45.04], [-7.68, -3.54, 45.06], [-7.68, -3.54, 42.97], [-0.89, -0.62, 42.95], [-7.38, -1.45, 40.88], [-7.68, -3.54, 40.86], [-7.68, -3.53, 38.79], [-5.61, -3.95, 38.79], [-0.89, -0.61, 36.7], [-7.68, -3.53, 36.7], [-7.68, -3.53, 34.61], [-2.66, 1.89, 34.61], [-0.89, -0.61, 32.52], [-7.68, -3.54, 32.52], [-7.67, -3.53, 30.43], [-0.89, -0.61, 30.43], [-0.89, -0.61, 28.36], [-7.7, -3.53, 28.31], [-5.61, -3.96, 45.04], [-5.32, -1.87, 45.06], [-5.32, -1.87, 42.97], [-5.61, -3.95, 42.95], [-5.02, 0.22, 40.88], [-5.32, -1.87, 40.86], [-5.31, -1.87, 38.79], [-3.25, -2.28, 38.79], [-5.61, -3.95, 36.7], [-5.31, -1.87, 36.7], [-5.31, -1.87, 34.61], [-7.38, -1.45, 34.61], [-5.61, -3.95, 32.52], [-5.31, -1.87, 32.52], [-5.31, -1.87, 30.43], [-5.62, -3.96, 30.43], [-5.61, -3.95, 28.32], [-5.31, -1.87, 28.35]], "largest_force_eV_per_A": 0.041}, "notes_on_the_results": {"warnings": ["Alone, the slab of B₆As has states deep in its gap, as a face that isn't fully reconstructed does. Its bare levels, the dipole and the work may therefore be far from a real surface's, and so may the line-up where the crystals hardly bond.", "The joined cell has next to no gap in r²SCAN, so the offsets depend on how the states there are filled."]}, "run_times": ["structure search with the learned potential PET-MAD and D3 (220 atoms): 507 s on 16 vCPUs (AMD EPYC).", "r²SCAN+rVV10 potentials and edges of a bulk crystal in our DFT code, 2 runs (2 to 14 atoms): 6 s each on 16 vCPUs (AMD EPYC, Intel Xeon).", "HSE06 band edges of a bulk crystal in our DFT code, 2 runs (2 to 14 atoms): 4 to 7 s each on 16 vCPUs (AMD EPYC).", "r²SCAN+rVV10 relaxation of a slab in our DFT code, 3 runs (108 to 220 atoms): 57 to 794 s each on 16 vCPUs (AMD EPYC, Intel Xeon).", "r²SCAN+rVV10 single point of a slab in our DFT code, 3 runs (108 to 220 atoms): 49 to 245 s each on 16 vCPUs (AMD EPYC, Intel Xeon)."]}